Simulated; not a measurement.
{"material": "F-43m SiC(110) on P4mm PbTiO₃(100)", "family": "junctions of semiconductors and insulators", "design": {"substrate": "PbTiO3", "film": "SiC", "fit": 1}, "method": "One abrupt interface between two stoichiometric slabs in vacuum, at 0 K, with the film strained to the substrate. Indices are on the axes of each space group's standard setting. Each crystal was relaxed beforehand in r²SCAN+rVV10 in VASP. The learned potential PET-MAD ranked its faces and endings, and with D3 chose the arrangement, and but for magnetic metals and some other magnets set the film's thinning and inner displacements and each slab's far face, which DFT holds as they are. r²SCAN+rVV10 in our DFT code (PAW, 480 eV, dipole correction) relaxed up to 6 Å on each side of the interface, and the same atoms of each slab alone, for up to three pairs of endings. The values are those of the pair with the highest work of separation less the cost of its two cuts, which is the potential's less what the bare slabs gain in DFT. Band edges are those of the unstrained bulk crystals in HSE06, plus any spin–orbit shift from r²SCAN in VASP, lined up by the atoms' potentials in each slab's middle, and followed to the interface along any field there.", "check_against_measurements": {"summary": "The valence offsets were compared with published measurements on 103 pairs, whatever face was measured, and the conduction offsets on 40, many of them derived from measured gaps. They were 0.91 and 0.93 eV off (root mean square). Half of the valence offsets were within 0.38 eV, but 19 missed by over 1 eV, and the worst by 3.9 eV. Sorted afterwards, those with a face that is said to be made neutral by a partly filled plane, or with a warning of a field, did no better than predicting no change, and those with a gap of over 6 eV were about 1.2 eV off. The work and the dipole are unchecked. About a fifth of the library was added after this comparison: most of its magnets, ordered alloys and semimetals, every crystal of over 24 atoms, and those with Pr, Nd or a noble gas.", "properties": {"valence offset": {"bar": "missed, with a mean error in a change of 0.92 eV, against a bar of 0.35 and 1.76 for predicting no change", "least_change_taken_as_resolved": "0.95 eV"}, "conduction offset": {"bar": "missed, with a mean error in a change of 0.70 eV, against a bar of 0.35 and 1.42 for predicting no change", "least_change_taken_as_resolved": "0.95 eV"}}}, "known_limit": "Our DFT code often warns that a k-mesh, which is shifted off Γ, lacks the crystal's symmetry. For 107 bulk crystals with that warning, the HSE06 gaps were within 0.1 eV of VASP's. Its effect on the slabs is untested.", "warnings": ["Nothing tests how far the two crystals would react in time, or whether this interface could be grown. Other faces, endings or oxygen contents can give very different values."], "caution": "Some of these results are doubtful; see the notes after them.", "substrate": {"formula": "PbTiO3", "space_group": "P4mm", "lattice_lengths_A": [3.895, 3.895, 4.133], "face": "(100)", "cells_in_the_ending": 1, "outer_planes_before_relaxing": "TiO₂, PbO at 1.9 Å", "on_the_relaxed_bare_face": "each element's outermost atom lies at a depth of 0.0 Å for O, 0.2 Å for Ti and 1.8 Å for Pb", "hse06_gap_eV": 2.86, "r2scan_rvv10_gap_without_spin_orbit_coupling_eV": 2.0, "spin_orbit_coupling_included": true, "bare_ionisation_energy_eV": 6.14, "bare_electron_affinity_eV": 3.28}, "film": {"formula": "SiC", "space_group": "F-43m", "lattice_lengths_A": [4.35, 4.35, 4.35], "face": "(110)", "cells_in_the_ending": 1, "outer_planes_before_relaxing": "SiC, SiC at 1.5 Å", "on_the_relaxed_bare_face": "each element's outermost atom lies at a depth of 0.0 Å for C and 0.2 Å for Si", "note": "The lattice lengths are the unstrained crystal's, and the bare levels the strained film's.", "hse06_gap_eV": 2.22, "r2scan_rvv10_gap_without_spin_orbit_coupling_eV": 1.68, "spin_orbit_coupling_included": false, "bare_ionisation_energy_eV": 6.73, "bare_electron_affinity_eV": 4.51}, "fit": "6 cells of SiC(110) on 5 of PbTiO₃(100), with [001] along [02-1], in 80.5 Å² and 269 atoms; the film is strained by +2.8% and −2.5% in the plane and −0.1% along its normal", "values": {"valence_offset_eV": 1.32, "conduction_offset_eV": 0.69, "work_of_separation_J_per_m2": 2.4, "shortest_distance_across_A": 1.66, "interface_dipole_eV": 1.91, "alignment": "staggered (type II), with the lower conduction edge in PbTiO₃ and the higher valence edge in SiC"}, "standard_errors": {}, "definitions": {"valence_offset_eV": "The film's valence edge less the substrate's.", "conduction_offset_eV": "The film's conduction edge less the substrate's.", "work_of_separation_J_per_m2": "The energy to part the interface into two relaxed slabs, with the film still strained.", "shortest_distance_across_A": "The shortest distance between an atom of the substrate and one of the film.", "interface_dipole_eV": "How far joining raises the film's levels against the substrate's, from where a common vacuum level puts them."}, "search": ["the learned potential PET-MAD, with D3's dispersion, relaxed 32 placings of 2 pairs of endings, and has a work of separation of 2.47 J/m² for this one", "PbTiO₃ ends, before relaxing and in one cell of its face, in TiO₂, PbO at 1.9 Å", "SiC ends, before relaxing and in one cell of its face, in SiC, SiC at 1.5 Å"], "other_endings": ["in the same DFT with PbTiO₃ ending in PbO, TiO₂ at 1.9 Å, which ranks 1.16 J/m² behind: valence offset +0.20 eV, conduction offset −0.44 eV, dipole +1.80 eV and work of separation 1.25 J/m², with a bare ionisation energy of 5.13 eV for PbTiO₃ and Si–O nearest across (its joined cell's furthest atom, of O, moved 1.77 Å; less sure, for a rearranged joined cell and the start of a reaction or of mixing)"], "bonding": "shortest distance across 1.66 Å (Si–O, the film's atom first); contacts within 1.17 times their covalent radii and 0.7 Å of both atoms' shortest: Si–O 7.5 per nm² at 1.66–1.76 Å, C–Ti 6.2 per nm² at 2.09–2.64 Å", "structure": {"cell_A": [[-7.791, 4.133, 0.0], [-3.895, -8.266, 0.0], [0.0, 0.0, 50.4]], "symbols": "Pb O Ti O O Pb O Ti O O Pb O Ti O O Pb O Ti O O Pb O Ti O O Pb O Ti O O Pb O Ti O O Pb O Ti O O Pb O Ti O O Pb O Ti O O Pb O Ti O O Pb O Ti O O Pb O Ti O O Pb O Ti O O Pb O Ti O O Pb O Ti O O Pb O Ti O O Pb O Ti O O Pb O Ti O O Pb O Ti O O Pb O Ti O O Pb O Ti O O Pb O Ti O O Pb O Ti O O Pb O Ti O O Si C Si C Si C Si C Si C Si C Si C Si C Si C Si C Si C Si C Si C Si C Si C Si C Si C Si C Si C Si C Si C Si C Si C Si C Si C Si C Si C Si C Si C Si C Si C Si C Si C Si C Si C Si C Si C Si C Si C Si C Si C Si C Si C Si C Si C Si C Si C Si C Si C Si C Si C Si C Si C Si C Si C Si C Si C Si C Si C Si C Si C Si C Si C Si C Si C Si C Si C Si C Si C Si C Si C Si C", "substrate_atoms": 125, "positions_from_the_learned_potential_A": [[-7.78, -4.31, 7.06], [-5.85, -1.55, 7.04], [-5.84, -1.92, 8.89], [-5.85, -3.69, 8.91], [-7.79, -1.55, 8.92], [-7.78, -4.15, 10.92], [-5.85, -1.57, 10.9], [-5.84, -1.9, 12.83], [-5.84, -3.69, 12.83], [-7.79, -1.59, 12.83], [-7.79, -4.12, 14.78], [-5.84, -1.59, 14.78], [-5.84, -1.9, 16.73], [-5.84, -3.69, 16.73], [-7.79, -1.59, 16.73], [-7.79, -4.12, 18.67], [-5.84, -1.59, 18.67], [-5.86, -1.91, 20.63], [-5.93, -3.71, 20.53], [-7.79, -1.55, 20.63], [-7.72, -4.11, 22.38], [-5.79, -1.85, 22.51], [-6.51, -2.26, 24.81], [-6.16, -4.17, 25.12], [-8.02, -1.73, 23.97], [-7.78, -0.17, 7.06], [-5.85, 2.58, 7.04], [-5.84, 2.21, 8.89], [-5.85, 0.44, 8.91], [-7.79, 2.58, 8.92], [-7.78, -0.01, 10.92], [-5.85, 2.56, 10.9], [-5.84, 2.23, 12.83], [-5.84, 0.44, 12.83], [-7.79, 2.54, 12.83], [-7.79, 0.02, 14.78], [-5.84, 2.54, 14.78], [-5.84, 2.23, 16.73], [-5.84, 0.44, 16.73], [-7.79, 2.54, 16.73], [-7.79, 0.02, 18.67], [-5.84, 2.54, 18.67], [-5.79, 2.2, 20.66], [-5.79, 0.44, 20.69], [-7.77, 2.59, 20.8], [-7.69, 0.1, 22.5], [-5.61, 2.59, 22.71], [-5.42, 1.75, 24.76], [-6.0, 0.27, 24.09], [-7.27, 2.88, 25.08], [-3.89, -4.31, 7.06], [-1.95, -1.55, 7.04], [-1.94, -1.92, 8.89], [-1.95, -3.69, 8.91], [-3.9, -1.55, 8.92], [-3.89, -4.15, 10.92], [-1.95, -1.57, 10.9], [-1.95, -1.9, 12.83], [-1.95, -3.69, 12.83], [-3.9, -1.59, 12.83], [-3.9, -4.12, 14.78], [-1.95, -1.59, 14.78], [-1.95, -1.9, 16.73], [-1.95, -3.69, 16.73], [-3.9, -1.59, 16.73], [-3.9, -4.12, 18.67], [-1.95, -1.59, 18.67], [-1.92, -1.84, 20.52], [-1.94, -3.63, 20.51], [-3.84, -1.64, 20.64], [-4.01, -3.91, 22.29], [-2.16, -2.18, 23.18], [-1.35, -1.6, 24.73], [-8.77, 0.52, 25.19], [-4.75, -1.71, 25.12], [-3.89, -0.17, 7.06], [-5.85, -5.68, 7.04], [-5.84, -6.05, 8.89], [-1.95, 0.44, 8.91], [-7.79, -5.69, 8.92], [-3.89, -0.01, 10.92], [-5.85, -5.71, 10.9], [-5.84, -6.04, 12.83], [-1.95, 0.44, 12.83], [-7.79, -5.72, 12.83], [-3.9, 0.02, 14.78], [-5.84, -5.72, 14.78], [-5.84, -6.04, 16.73], [-1.95, 0.44, 16.73], [-7.79, -5.72, 16.73], [-3.9, 0.02, 18.67], [-5.84, -5.72, 18.67], [-5.86, -6.15, 20.62], [-1.94, 0.35, 20.68], [-7.81, -5.71, 20.54], [-3.96, -0.42, 22.9], [-6.11, -5.78, 22.54], [-5.57, -6.27, 24.38], [-1.46, 0.19, 24.04], [-3.57, 1.32, 25.15], [-7.78, 3.96, 7.06], [-9.74, -1.55, 7.04], [-9.73, -1.92, 8.89], [-9.74, -3.69, 8.91], [-3.9, -5.69, 8.92], [-7.78, 4.12, 10.92], [-9.74, -1.57, 10.9], [-9.74, -1.9, 12.83], [-9.74, -3.69, 12.83], [-3.9, -5.72, 12.83], [-3.9, -8.25, 14.78], [-9.74, -1.59, 14.78], [-9.74, -1.9, 16.73], [-9.74, -3.69, 16.73], [-3.9, -5.72, 16.73], [-3.9, -8.25, 18.67], [-9.74, -1.59, 18.67], [-9.72, -1.77, 20.62], [-9.67, -3.58, 20.7], [-3.95, -5.76, 20.62], [-11.16, -3.94, 22.64], [-9.87, -1.23, 22.49], [-9.95, -1.0, 24.48], [-10.05, -2.55, 25.28], [-3.99, -5.46, 24.05], [-1.23, -1.74, 43.12], [-7.61, 3.41, 43.36], [-6.62, 2.85, 41.89], [-2.41, -1.08, 41.85], [-1.42, -1.63, 40.29], [-7.57, 3.38, 40.31], [-6.62, 2.85, 38.77], [-2.39, -1.09, 38.77], [-1.42, -1.63, 37.24], [-7.58, 3.38, 37.24], [-6.62, 2.85, 35.7], [-2.38, -1.09, 35.7], [-1.42, -1.63, 34.17], [-7.58, 3.38, 34.17], [-6.62, 2.85, 32.63], [-2.38, -1.09, 32.63], [-1.42, -1.63, 31.1], [-7.58, 3.39, 31.11], [-6.62, 2.86, 29.58], [-2.39, -1.1, 29.57], [-1.45, -1.63, 28.03], [-7.66, 3.45, 28.07], [-6.62, 2.86, 26.7], [-2.38, -1.08, 26.46], [-5.13, 0.33, 43.12], [-3.72, 1.34, 43.36], [-2.72, 0.79, 41.89], [-6.3, 0.99, 41.85], [-5.32, 0.44, 40.29], [-3.68, 1.32, 40.31], [-2.72, 0.79, 38.77], [-6.28, 0.97, 38.77], [-5.32, 0.44, 37.24], [-3.68, 1.32, 37.24], [-2.72, 0.78, 35.7], [-6.28, 0.97, 35.7], [-5.32, 0.44, 34.17], [-3.68, 1.32, 34.17], [-2.72, 0.78, 32.63], [-6.28, 0.97, 32.63], [-5.32, 0.44, 31.1], [-3.68, 1.31, 31.11], [-2.71, 0.78, 29.58], [-6.28, 0.97, 29.58], [-5.31, 0.42, 28.04], [-3.7, 1.3, 28.07], [-2.76, 0.77, 26.57], [-6.29, 1.05, 26.61], [-2.53, -4.49, 43.12], [-8.91, 0.65, 43.36], [-7.92, 0.1, 41.89], [-3.71, -3.84, 41.85], [-2.72, -4.38, 40.29], [-8.87, 0.63, 40.31], [-7.92, 0.1, 38.77], [-3.69, -3.85, 38.77], [-2.72, -4.38, 37.24], [-8.88, 0.63, 37.24], [-7.92, 0.09, 35.7], [-3.68, -3.85, 35.7], [-2.72, -4.38, 34.17], [-8.88, 0.63, 34.17], [-7.92, 0.09, 32.63], [-3.68, -3.85, 32.63], [-2.72, -4.39, 31.1], [-8.88, 0.63, 31.11], [-7.92, 0.1, 29.58], [-3.67, -3.86, 29.56], [-2.7, -4.41, 27.99], [-8.87, 0.63, 28.04], [-7.84, 0.09, 26.55], [-3.62, -3.9, 26.49], [-6.42, -2.43, 43.12], [-5.02, -1.42, 43.36], [-4.02, -1.97, 41.89], [-7.6, -1.77, 41.85], [-6.61, -2.32, 40.29], [-4.98, -1.44, 40.31], [-4.02, -1.97, 38.77], [-7.58, -1.78, 38.77], [-6.62, -2.32, 37.24], [-4.98, -1.44, 37.24], [-4.02, -1.97, 35.7], [-7.58, -1.78, 35.7], [-6.62, -2.32, 34.17], [-4.98, -1.44, 34.17], [-4.02, -1.97, 32.63], [-7.58, -1.78, 32.63], [-6.62, -2.32, 31.1], [-4.98, -1.44, 31.1], [-4.01, -1.99, 29.57], [-7.58, -1.78, 29.58], [-6.59, -2.31, 28.06], [-4.95, -1.45, 28.02], [-3.93, -2.09, 26.5], [-7.53, -1.78, 26.54], [-3.83, -7.25, 43.12], [-10.21, -2.1, 43.36], [-9.22, -2.66, 41.89], [-5.01, -6.59, 41.85], [-4.02, -7.14, 40.29], [-10.17, -2.13, 40.31], [-9.22, -2.66, 38.77], [-4.99, -6.6, 38.77], [-4.02, -7.14, 37.24], [-10.17, -2.13, 37.24], [-9.21, -2.66, 35.7], [-4.98, -6.61, 35.7], [-4.02, -7.14, 34.17], [-10.17, -2.13, 34.17], [-9.21, -2.66, 32.63], [-4.98, -6.61, 32.63], [-4.02, -7.13, 31.09], [-10.17, -2.13, 31.11], [-9.22, -2.67, 29.58], [-4.98, -6.59, 29.55], [-4.06, -7.07, 27.95], [-10.16, -2.15, 28.04], [-9.1, -2.84, 26.61], [-5.13, -6.5, 26.48], [-7.72, -5.18, 43.12], [-6.32, -4.17, 43.36], [-5.32, -4.72, 41.89], [-8.9, -4.53, 41.85], [-7.91, -5.07, 40.29], [-6.28, -4.19, 40.31], [-5.32, -4.73, 38.77], [-8.88, -4.54, 38.77], [-7.92, -5.07, 37.24], [-6.28, -4.19, 37.24], [-5.32, -4.73, 35.7], [-8.88, -4.54, 35.7], [-7.92, -5.07, 34.17], [-6.28, -4.19, 34.17], [-5.32, -4.73, 32.63], [-8.88, -4.54, 32.63], [-7.91, -5.07, 31.1], [-6.28, -4.19, 31.1], [-5.32, -4.72, 29.57], [-8.87, -4.55, 29.57], [-7.91, -5.1, 28.0], [-6.29, -4.17, 28.05], [-5.27, -4.65, 26.55], [-8.91, -4.63, 26.55]], "relaxed_positions_A": [[-7.78, -4.31, 7.06], [-5.85, -1.55, 7.04], [-5.84, -1.92, 8.89], [-5.85, -3.69, 8.91], [-7.79, -1.55, 8.92], [-7.78, -4.15, 10.92], [-5.85, -1.57, 10.9], [-5.84, -1.9, 12.83], [-5.84, -3.69, 12.83], [-7.79, -1.59, 12.83], [-7.79, -4.12, 14.78], [-5.84, -1.59, 14.78], [-5.84, -1.9, 16.73], [-5.84, -3.69, 16.73], [-7.79, -1.59, 16.73], [-7.79, -4.12, 18.67], [-5.84, -1.59, 18.67], [-5.87, -1.91, 20.64], [-5.93, -3.71, 20.53], [-7.79, -1.54, 20.62], [-7.73, -4.12, 22.41], [-5.77, -1.87, 22.5], [-6.5, -2.26, 24.8], [-6.14, -4.16, 25.11], [-8.01, -1.71, 23.94], [-7.78, -0.17, 7.06], [-5.85, 2.58, 7.04], [-5.84, 2.21, 8.89], [-5.85, 0.44, 8.91], [-7.79, 2.58, 8.92], [-7.78, -0.01, 10.92], [-5.85, 2.56, 10.9], [-5.84, 2.23, 12.83], [-5.84, 0.44, 12.83], [-7.79, 2.54, 12.83], [-7.79, 0.02, 14.78], [-5.84, 2.54, 14.78], [-5.84, 2.23, 16.73], [-5.84, 0.44, 16.73], [-7.79, 2.54, 16.73], [-7.79, 0.02, 18.67], [-5.84, 2.54, 18.67], [-5.79, 2.2, 20.69], [-5.79, 0.43, 20.68], [-7.77, 2.6, 20.78], [-7.7, 0.11, 22.5], [-5.63, 2.56, 22.7], [-5.43, 1.71, 24.76], [-5.99, 0.23, 24.08], [-7.28, 2.86, 25.07], [-3.89, -4.31, 7.06], [-1.95, -1.55, 7.04], [-1.94, -1.92, 8.89], [-1.95, -3.69, 8.91], [-3.9, -1.55, 8.92], [-3.89, -4.15, 10.92], [-1.95, -1.57, 10.9], [-1.95, -1.9, 12.83], [-1.95, -3.69, 12.83], [-3.9, -1.59, 12.83], [-3.9, -4.12, 14.78], [-1.95, -1.59, 14.78], [-1.95, -1.9, 16.73], [-1.95, -3.69, 16.73], [-3.9, -1.59, 16.73], [-3.9, -4.12, 18.67], [-1.95, -1.59, 18.67], [-1.92, -1.85, 20.54], [-1.94, -3.63, 20.49], [-3.84, -1.64, 20.62], [-4.05, -3.91, 22.32], [-2.15, -2.17, 23.13], [-1.35, -1.62, 24.72], [-8.78, 0.51, 25.18], [-4.75, -1.72, 25.12], [-3.89, -0.17, 7.06], [-5.85, -5.68, 7.04], [-5.84, -6.05, 8.89], [-1.95, 0.44, 8.91], [-7.79, -5.69, 8.92], [-3.89, -0.01, 10.92], [-5.85, -5.71, 10.9], [-5.84, -6.04, 12.83], [-1.95, 0.44, 12.83], [-7.79, -5.72, 12.83], [-3.9, 0.02, 14.78], [-5.84, -5.72, 14.78], [-5.84, -6.04, 16.73], [-1.95, 0.44, 16.73], [-7.79, -5.72, 16.73], [-3.9, 0.02, 18.67], [-5.84, -5.72, 18.67], [-5.86, -6.14, 20.64], [-1.95, 0.35, 20.68], [-7.82, -5.72, 20.53], [-3.92, -0.4, 22.86], [-6.08, -5.78, 22.52], [-5.58, -6.28, 24.43], [-1.49, 0.18, 24.03], [-3.59, 1.28, 25.15], [-7.78, 3.96, 7.06], [-9.74, -1.55, 7.04], [-9.73, -1.92, 8.89], [-9.74, -3.69, 8.91], [-3.9, -5.69, 8.92], [-7.78, 4.12, 10.92], [-9.74, -1.57, 10.9], [-9.74, -1.9, 12.83], [-9.74, -3.69, 12.83], [-3.9, -5.72, 12.83], [-3.9, -8.25, 14.78], [-9.74, -1.59, 14.78], [-9.74, -1.9, 16.73], [-9.74, -3.69, 16.73], [-3.9, -5.72, 16.73], [-3.9, -8.25, 18.67], [-9.74, -1.59, 18.67], [-9.73, -1.78, 20.64], [-9.66, -3.58, 20.71], [-3.95, -5.75, 20.61], [-11.18, -3.92, 22.68], [-9.87, -1.24, 22.48], [-9.94, -1.03, 24.47], [-10.05, -2.57, 25.27], [-3.99, -5.51, 24.03], [-1.23, -1.75, 43.14], [-7.61, 3.39, 43.38], [-6.62, 2.84, 41.91], [-2.41, -1.09, 41.88], [-1.42, -1.64, 40.31], [-7.57, 3.37, 40.33], [-6.62, 2.84, 38.79], [-2.39, -1.1, 38.79], [-1.42, -1.64, 37.26], [-7.58, 3.37, 37.26], [-6.62, 2.84, 35.72], [-2.38, -1.11, 35.72], [-1.42, -1.64, 34.19], [-7.58, 3.37, 34.19], [-6.62, 2.84, 32.65], [-2.38, -1.11, 32.65], [-1.42, -1.64, 31.12], [-7.58, 3.38, 31.12], [-6.62, 2.85, 29.59], [-2.39, -1.12, 29.58], [-1.44, -1.65, 28.04], [-7.66, 3.44, 28.07], [-6.62, 2.85, 26.7], [-2.38, -1.1, 26.47], [-5.12, 0.32, 43.14], [-3.72, 1.33, 43.38], [-2.72, 0.78, 41.91], [-6.3, 0.97, 41.88], [-5.32, 0.43, 40.31], [-3.68, 1.31, 40.33], [-2.72, 0.77, 38.79], [-6.28, 0.96, 38.79], [-5.32, 0.43, 37.26], [-3.68, 1.31, 37.26], [-2.72, 0.77, 35.72], [-6.28, 0.96, 35.72], [-5.32, 0.43, 34.19], [-3.68, 1.31, 34.19], [-2.72, 0.77, 32.65], [-6.28, 0.96, 32.65], [-5.32, 0.43, 31.12], [-3.68, 1.3, 31.12], [-2.71, 0.76, 29.59], [-6.28, 0.96, 29.59], [-5.31, 0.41, 28.05], [-3.69, 1.28, 28.07], [-2.76, 0.74, 26.57], [-6.3, 1.05, 26.62], [-2.53, -4.5, 43.14], [-8.91, 0.64, 43.38], [-7.92, 0.09, 41.91], [-3.71, -3.85, 41.88], [-2.72, -4.39, 40.31], [-8.87, 0.62, 40.33], [-7.92, 0.09, 38.79], [-3.69, -3.86, 38.79], [-2.72, -4.39, 37.26], [-8.87, 0.62, 37.26], [-7.91, 0.08, 35.72], [-3.68, -3.86, 35.72], [-2.72, -4.39, 34.19], [-8.87, 0.62, 34.19], [-7.91, 0.08, 32.65], [-3.68, -3.86, 32.65], [-2.72, -4.4, 31.11], [-8.88, 0.61, 31.12], [-7.91, 0.08, 29.59], [-3.67, -3.88, 29.57], [-2.7, -4.42, 28.01], [-8.86, 0.62, 28.05], [-7.85, 0.08, 26.56], [-3.61, -3.91, 26.49], [-6.42, -2.44, 43.14], [-5.02, -1.43, 43.38], [-4.02, -1.98, 41.91], [-7.6, -1.78, 41.88], [-6.61, -2.33, 40.31], [-4.98, -1.45, 40.33], [-4.02, -1.98, 38.79], [-7.58, -1.79, 38.79], [-6.62, -2.33, 37.26], [-4.98, -1.45, 37.26], [-4.02, -1.98, 35.72], [-7.58, -1.79, 35.72], [-6.62, -2.33, 34.19], [-4.98, -1.45, 34.19], [-4.02, -1.98, 32.65], [-7.58, -1.79, 32.65], [-6.62, -2.33, 31.12], [-4.98, -1.45, 31.11], [-4.01, -2.0, 29.58], [-7.58, -1.79, 29.59], [-6.59, -2.32, 28.07], [-4.95, -1.47, 28.02], [-3.93, -2.09, 26.52], [-7.54, -1.79, 26.54], [-3.83, -7.26, 43.14], [-10.21, -2.12, 43.38], [-9.22, -2.67, 41.91], [-5.0, -6.6, 41.88], [-4.02, -7.15, 40.31], [-10.17, -2.14, 40.33], [-9.22, -2.67, 38.79], [-4.98, -6.61, 38.79], [-4.02, -7.15, 37.26], [-10.17, -2.14, 37.26], [-9.21, -2.67, 35.72], [-4.98, -6.62, 35.72], [-4.02, -7.15, 34.19], [-10.17, -2.14, 34.19], [-9.21, -2.67, 32.65], [-4.98, -6.62, 32.65], [-4.02, -7.14, 31.11], [-10.17, -2.14, 31.12], [-9.21, -2.68, 29.59], [-4.98, -6.6, 29.56], [-4.05, -7.09, 27.98], [-10.16, -2.16, 28.04], [-9.11, -2.84, 26.62], [-5.11, -6.52, 26.46], [-7.72, -5.19, 43.14], [-6.31, -4.18, 43.38], [-5.32, -4.74, 41.91], [-8.9, -4.54, 41.88], [-7.91, -5.08, 40.31], [-6.27, -4.2, 40.33], [-5.32, -4.74, 38.79], [-8.88, -4.55, 38.79], [-7.91, -5.08, 37.26], [-6.28, -4.21, 37.26], [-5.32, -4.74, 35.72], [-8.87, -4.55, 35.72], [-7.91, -5.08, 34.19], [-6.28, -4.21, 34.19], [-5.32, -4.74, 32.65], [-8.87, -4.55, 32.65], [-7.91, -5.09, 31.12], [-6.28, -4.2, 31.12], [-5.32, -4.73, 29.58], [-8.87, -4.56, 29.58], [-7.91, -5.11, 28.02], [-6.29, -4.18, 28.05], [-5.27, -4.65, 26.55], [-8.9, -4.64, 26.54]], "largest_force_eV_per_A": 0.033}, "notes_on_the_results": {"warnings": ["The joined cell has rearranged, moving an atom of O in PbTiO₃ by 1.4 Å, and another search could end elsewhere.", "The crystals have begun to react or mix, and the values include that. These atoms have lost at least half of their shortest bonds to their own crystal, and are bonded to the other: 1 O of PbTiO₃ (from Ti to Si)."]}, "run_times": ["structure search with the learned potential PET-MAD and D3 (269 atoms): 1,054 s on 16 vCPUs (AMD EPYC).", "r²SCAN+rVV10 potentials and edges of a bulk crystal in our DFT code, 2 runs (2 to 5 atoms): 4 to 6 s each on 16 vCPUs (AMD EPYC, Intel Xeon).", "HSE06 band edges of a bulk crystal in our DFT code, 2 runs (2 to 5 atoms): 8 to 10 s each on 16 vCPUs (AMD EPYC, Intel Xeon).", "r²SCAN+rVV10 relaxation of a slab in our DFT code, 5 runs (125 to 269 atoms): 69 to 720 s each on 16 vCPUs (AMD EPYC, Intel Xeon).", "r²SCAN+rVV10 single point of a slab in our DFT code, 5 runs (125 to 269 atoms): 64 to 298 s each on 16 vCPUs (AMD EPYC, Intel Xeon)."]}